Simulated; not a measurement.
{"formula": "Zr2AtCl5", "space_group": "Amm2", "property": "Bader charges", "method": {"name": "r²SCAN+rVV10, with Bader's analysis of the density", "program": "our DFT code", "known_error": "In our tests on over 100 crystals, our DFT code's and VASP's mean charges of an element differed by 0.01 e in the median, and by about 0.3 e at most, in perchlorates, where our DFT code's match a calculation with all the electrons."}, "notes": ["A Bader charge is not an oxidation state: in a salt it's usually smaller, and in an alloy it also counts how the atoms share the space.", "Our own script averages the atoms' charges, and gives any maximum of the density on a bond between two like atoms of a non-metal or metalloid to those atoms.", "The values leave out spin–orbit coupling.", "The remaining notes are on the crystal's structure and ground state.", "Nearly all the compounds of At from which the hull is built are copies of like elements' compounds, so a missing competing phase is likelier than usual.", "Spin–orbit coupling, left out unless a result names it, is strong in At. In our r²SCAN tests it raised four astatides' formation energies by 0.2 eV per At atom, lowered KAtF₄'s by as much, and narrowed the astatides' gaps by up to 0.9 eV."], "caution": "The crystal's structure or ground state is in some doubt; see the notes after the results.", "values": {"mean_charges_e": {"Zr": 1.92, "At": -0.45, "Cl": -0.68}, "mean_basin_volumes_Å3": {"Zr": 13.5, "At": 49.5, "Cl": 32.1}}, "structure": {"cell": {"a": 6.124, "b": 11.11, "c": 7.008}, "sites": [["Zr", "4c", 0.2613, 0, 0], ["At", "2a", 0, 0, 0.3601], ["Cl", "2b", 0.5, 0, 0.7016], ["Cl", "4d", 0, 0.1543, 0.8505], ["Cl", "4e", 0.5, 0.167, 0.1298]], "relaxed_in": "r²SCAN+rVV10", "starting_structure": "a guess, made by putting other elements into another crystal's structure, with its cell estimated from like compounds, by learned potentials and a fit to DFT's volumes"}, "ground_state": {"method": "r²SCAN+rVV10", "program": "our DFT code", "energy_above_hull_meV_per_atom": 18, "magnetic_order": "none"}, "notes_on_the_results": {"notes": ["The remaining notes are on the crystal's structure and ground state.", "In r²SCAN+rVV10, a gap as narrow as this crystal's is often half the real one, or less."]}, "run_times": {"this_property": ["Our DFT code, r²SCAN+rVV10 single point with Bader charges (8 atoms, 180 k-points): 18 s on 4 vCPUs (AMD EPYC)."]}}